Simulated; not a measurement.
{"title": "O dissolved in TiAl₃, between its sites and at its vacancies", "series": ["Light impurities in TiAl₃, at Al vacancies", "Light impurities in TiAl₃, at Ti vacancies", "Light impurities in TiAl₃, between the sites", "O in intermetallic compounds, at vacancies", "O in intermetallic compounds, between the sites"], "method": "Plane-wave PAW DFT in VASP 6.6.1, in a neutral periodic cell of the ideal crystal, of fixed size, with no spin–orbit coupling. The supercells have no spin, though PBEsol tested the guest's main structures for a moment. The learned potentials PET-MAD-S 1.6 and PET-OMat-S 1.0 proposed structures and shaped the optimiser's steps, and give none of the values. r²SCAN relaxed them with quicker settings: a coarse 2×2×2 k-mesh, a smearing of 0.2 eV, a cutoff of 400 eV, and softer PAW datasets, some with fewer semicore shells. Those also gave the guest's force constants, by central differences with the host held still. Its final energies are single points at 500 eV, with the recommended or harder datasets, on a 5×5×4 mesh in the coarse mesh's density (Harris's energy), extrapolated from a smearing of 0.1 eV to none. For those each structure was given any symmetry that it had within 0.1 Å, and stretched to those datasets' lattice, which was relaxed at 800 eV. r²SCAN+rVV10, PBEsol and RPBE gave single points at those structures on the coarse mesh, stretched to each one's own lattice (for r²SCAN+rVV10 only to first order, by the pressure), and take r²SCAN's correction for the mesh and its force constants. Each relaxed its own gases and elements.", "search": "Each potential relaxed the guest from starts all over the crystal and within 2.8 Å of each vacancy, and shook the lowest forms. Forms with a neighbour of another element in the vacancy, and the guest at that neighbour's site, were also sought. r²SCAN screened the unlike low ones by single points, and relaxed the likeliest. A lower form can be missed, and the guest meets no other defect or guest. Twenty random cases were searched again, harder and from another seed but with the same potentials. They gave no lower interstitial, and one trap that was 0.04 eV lower. ", "definitions": "A solution energy is that of putting one guest atom in the crystal, in the lowest form found, and is positive where that costs energy. It's static unless it has the zero-point energies, of the guest and the gas alone. At a vacancy the guest may take the empty site or lie beside it, and the removed atom joins its own pure element (face-centred cubic Al; hexagonal close-packed Ti), so those energies are lower in a crystal that is poor in that element, and the sites are not for one equilibrium. A binding energy is that gained when an interstitial guest meets a vacancy that is already there. A solubility is the guests per host atom in equilibrium with 1 bar of each named gas, for an ideal gas and guests that don't meet. Above about −2 it only says how far the guest's activity must fall for the solution to be dilute, and any compound that the guest forms with the host would cap it. Values at a temperature count the guest's own harmonic vibrations and its equivalent places, but not the host's vibrations, expansion, melting or changes of phase, which can be worth a decade or two. A relaxation volume is the defect's swelling of the crystal at a fixed shape: the rise in the cell's pressure times its volume, over the bulk modulus for an even scaling of the perfect crystal. A free crystal's can differ much where the crystal is anisotropic or its atoms shift under pressure, and a small one even in sign. The strain energy is roughly what the even swelling would release, and hasn't been taken off.", "known_errors": "We found no sound measurement for this sort of guest and host, so these values are unchecked. In tests, a still finer mesh moved solution and binding energies by up to 0.07 eV (6%) in eight cases, harder datasets at 600 eV by up to 0.04 eV (1%) in six, and a self-consistent density moved five solution energies by up to 0.03 eV (1%). Seventeen metals' vacancies were within 3% of a second program's. The fine mesh's own correction can be 0.6 eV (20 to 60%), so the other methods, which borrow it, aren't wholly independent. The cell's size wasn't tested. Relaxation volumes come from the coarse mesh, and were up to 12% off for five interstitials, and probably about 20% for copper's vacancy, though one doubtful test gave 50%.", "host": {"name": "TiAl₃", "structure": "TiAl₃ type", "space_group": "I4/mmm (139)", "r²SCAN lattice constants, Å": [3.824, 3.824, 8.559], "r²SCAN bulk modulus, under a uniform stretch with no relaxation, GPa": 115, "supercell": "108 sites, about 11 Å or more from their images", "formation energy, eV per atom": {"r²SCAN": -0.44, "r²SCAN+rVV10": -0.44, "PBEsol": -0.4, "RPBE": -0.39}, "r²SCAN mean Bader charges, e": {"Ti": 0.91, "Al": -0.31}}, "forms": {"as an interstitial": {"solution energy, eV": {"from O₂ gas": {"static": {"r²SCAN": -2.26, "r²SCAN+rVV10": -2.36, "PBEsol": -2.32, "RPBE": -1.74}, "with zero-point energies": {"r²SCAN": -2.24, "r²SCAN+rVV10": -2.34, "PBEsol": -2.3, "RPBE": -1.72}}, "from H₂O, leaving H₂": {"static": {"r²SCAN": 0.23, "r²SCAN+rVV10": 0.13, "PBEsol": 0.32, "RPBE": 0.63}, "with zero-point energies": {"r²SCAN": -0.01, "r²SCAN+rVV10": -0.11, "PBEsol": 0.09, "RPBE": 0.4}}}, "agreement": "r²SCAN, r²SCAN+rVV10, PBEsol and RPBE put the static solution energy from O₂ gas from -2.36 to -1.74 eV, a spread of 27% of r²SCAN's value.", "log₁₀ of the solubility in this form": {"under O₂": {"100 °C": {"r²SCAN": 26.0, "r²SCAN+rVV10": 27.4, "PBEsol": 26.9, "RPBE": 19.0}, "400 °C": {"r²SCAN": 12.6, "r²SCAN+rVV10": 13.3, "PBEsol": 13.0, "RPBE": 8.7}, "800 °C": {"r²SCAN": 6.5, "r²SCAN+rVV10": 6.9, "PBEsol": 6.7, "RPBE": 4.0}}, "under H₂O and H₂": {"100 °C": {"r²SCAN": -2.3, "r²SCAN+rVV10": -0.9, "PBEsol": -3.5, "RPBE": -7.7}, "400 °C": {"r²SCAN": -1.9, "r²SCAN+rVV10": -1.2, "PBEsol": -2.6, "RPBE": -4.9}, "800 °C": {"r²SCAN": -1.6, "r²SCAN+rVV10": -1.1, "PBEsol": -2.1, "RPBE": -3.5}}}, "r²SCAN's lowest form": {"form": "The guest lies 1.59 Å from the nearest site, which is one of Al.", "guest's nearest atoms' distances, Å": {"Al": [1.84, 2.0, 2.0], "Ti": [2.1, 2.1]}, "guest's Bader charge, e": -1.78, "guest's Bader volume, Å³": 11.6, "quanta of the guest's vibrations, meV": [34, 52, 54], "relaxation volume, Å³": 6.1, "strain energy of the fixed cell, eV": 0.01, "atoms around the guest (x y z from it, Å)": "Al 0.00 0.00 -1.84; Al 0.00 1.88 0.67; Al 0.00 -1.88 0.67; Ti 2.02 0.00 0.55; Ti -2.02 0.00 0.55; Al 0.00 0.00 2.85; Al 1.96 1.94 -1.63; Al -1.96 1.94 -1.63; Al 1.96 -1.94 -1.63; Al -1.96 -1.94 -1.63"}, "other low forms": [{"static energy over that form, eV": {"r²SCAN": 0.03, "r²SCAN+rVV10": 0.02, "PBEsol": 0.0, "RPBE": 0.0}, "in r²SCAN": {"form": "The guest lies 1.83 Å from the nearest site, which is one of Ti.", "guest's nearest atoms' distances, Å": {"Ti": [1.96], "Al": [2.01, 2.01, 2.01, 2.01]}, "guest's Bader charge, e": -1.86, "guest's Bader volume, Å³": 11.8, "quanta of the guest's vibrations, meV": [31, 31, 60], "relaxation volume, Å³": 5.1, "strain energy of the fixed cell, eV": 0.01, "atoms around the guest (x y z from it, Å)": "Ti 0.00 0.00 -1.96; Al 0.00 -1.97 0.38; Al 1.97 0.00 0.38; Al -1.97 0.00 0.38; Al 0.00 1.97 0.38; Al 0.00 0.00 2.61; Al 1.93 -1.93 -1.86; Al -1.93 -1.93 -1.86; Al 1.93 1.93 -1.86; Al -1.93 1.93 -1.86"}}, {"static energy over that form, eV": {"r²SCAN": 0.1, "r²SCAN+rVV10": 0.12, "PBEsol": 0.18, "RPBE": 0.06}, "in r²SCAN": {"form": "The guest lies 1.61 Å from the nearest site, which is one of Al.", "guest's nearest atoms' distances, Å": {"Al": [1.8, 1.8, 1.87], "Ti": [1.99]}, "guest's Bader charge, e": -1.77, "guest's Bader volume, Å³": 11.6, "quanta of the guest's vibrations, meV": [50, 61, 68], "relaxation volume, Å³": 10.0, "strain energy of the fixed cell, eV": 0.02, "atoms around the guest (x y z from it, Å)": "Al -1.10 -1.07 -0.95; Al 1.07 1.10 -0.95; Al -0.93 0.93 1.32; Ti 1.06 -1.06 1.30; Al -2.88 0.95 -0.90; Al -0.95 2.88 -0.90; Al 2.94 -0.99 -0.89; Al 0.99 -2.94 -0.89; Al 2.90 0.97 1.25; Al -0.97 -2.90 1.25; Ti -0.95 0.95 -3.06; Al 0.98 -0.98 -3.05; Ti -2.93 -1.00 1.28; Ti 1.00 2.93 1.28"}}]}, "at the Al vacancy": {"site": "Al has 2 kinds of site, and its lowest vacancy found is on the Wyckoff site 2b with or without the guest.", "lone vacancy's formation energy, eV": {"r²SCAN": 2.55, "r²SCAN+rVV10": 2.61, "PBEsol": 2.56, "RPBE": 2.29}, "solution energy, with the making of the vacancy, eV": {"from O₂ gas": {"static": {"r²SCAN": -1.07, "r²SCAN+rVV10": -1.1, "PBEsol": -1.07, "RPBE": -0.72}, "with zero-point energies": {"r²SCAN": -1.05, "r²SCAN+rVV10": -1.08, "PBEsol": -1.05, "RPBE": -0.7}}, "from H₂O, leaving H₂": {"static": {"r²SCAN": 1.42, "r²SCAN+rVV10": 1.38, "PBEsol": 1.57, "RPBE": 1.64}, "with zero-point energies": {"r²SCAN": 1.19, "r²SCAN+rVV10": 1.15, "PBEsol": 1.34, "RPBE": 1.42}}}, "binding energy, eV": {"static": {"r²SCAN": 1.36, "r²SCAN+rVV10": 1.36, "PBEsol": 1.31, "RPBE": 1.27}, "with zero-point energies": {"r²SCAN": 1.35, "r²SCAN+rVV10": 1.36, "PBEsol": 1.3, "RPBE": 1.27}}, "agreement": "r²SCAN, r²SCAN+rVV10, PBEsol and RPBE put the static binding energy from 1.27 to 1.36 eV, a spread of 7% of r²SCAN's value.", "log₁₀ of the vacancies per host atom that would trap half of the guests": {"100 °C": {"r²SCAN": -19.0, "r²SCAN+rVV10": -19.0, "PBEsol": -18.3, "RPBE": -17.8}, "400 °C": {"r²SCAN": -10.8, "r²SCAN+rVV10": -10.8, "PBEsol": -10.4, "RPBE": -10.1}, "800 °C": {"r²SCAN": -7.0, "r²SCAN+rVV10": -7.0, "PBEsol": -6.8, "RPBE": -6.5}}, "in r²SCAN": {"form": "The guest lies 1.86 Å from the nearest site, which is one of Al. Site with no atom of its own within 0.7 Å: Al (2.0 Å from the guest).", "guest's nearest atoms' distances, Å": {"Al": [1.94, 1.96], "Ti": [1.98, 1.98]}, "guest's Bader charge, e": -1.64, "guest's Bader volume, Å³": 12.8, "quanta of the guest's vibrations, meV": [33, 45, 65], "relaxation volume, Å³": 1.7, "strain energy of the fixed cell, eV": 0.0, "atoms around the guest (x y z from it, Å)": "Al 0.00 1.91 -0.34; Al 0.00 -0.12 1.95; Ti 1.96 -0.05 -0.25; Ti -1.96 -0.05 -0.25; Al 0.00 -0.10 -2.56; Al -1.95 1.86 1.89; Al 1.95 1.86 1.89; Al -1.96 -2.01 1.88; Al 1.96 -2.01 1.88"}}, "at the Ti vacancy": {"lone vacancy's formation energy, eV": {"r²SCAN": 2.73, "r²SCAN+rVV10": 2.78, "PBEsol": 2.59, "RPBE": 2.4}, "solution energy, with the making of the vacancy, eV": {"from O₂ gas": {"static": {"r²SCAN": -0.59, "r²SCAN+rVV10": -0.64, "PBEsol": -0.65, "RPBE": -0.33}, "with zero-point energies": {"r²SCAN": -0.57, "r²SCAN+rVV10": -0.61, "PBEsol": -0.62, "RPBE": -0.3}}, "from H₂O, leaving H₂": {"static": {"r²SCAN": 1.89, "r²SCAN+rVV10": 1.85, "PBEsol": 1.99, "RPBE": 2.04}, "with zero-point energies": {"r²SCAN": 1.67, "r²SCAN+rVV10": 1.62, "PBEsol": 1.76, "RPBE": 1.82}}}, "binding energy, eV": {"static": {"r²SCAN": 1.06, "r²SCAN+rVV10": 1.06, "PBEsol": 0.92, "RPBE": 0.99}, "with zero-point energies": {"r²SCAN": 1.06, "r²SCAN+rVV10": 1.05, "PBEsol": 0.91, "RPBE": 0.98}}, "agreement": "r²SCAN, r²SCAN+rVV10, PBEsol and RPBE put the static binding energy from 0.92 to 1.06 eV, a spread of 13% of r²SCAN's value.", "log₁₀ of the vacancies per host atom that would trap half of the guests": {"100 °C": {"r²SCAN": -15.0, "r²SCAN+rVV10": -14.9, "PBEsol": -12.9, "RPBE": -13.8}, "400 °C": {"r²SCAN": -8.5, "r²SCAN+rVV10": -8.4, "PBEsol": -7.4, "RPBE": -7.9}, "800 °C": {"r²SCAN": -5.5, "r²SCAN+rVV10": -5.5, "PBEsol": -4.8, "RPBE": -5.1}}, "in r²SCAN": {"form": "The guest lies 1.59 Å from the nearest site, which is one of Al. Site with no atom of its own within 0.7 Å: Ti (1.8 Å from the guest).", "guest's nearest atoms' distances, Å": {"Al": [1.82, 1.89, 1.89], "Ti": [2.22]}, "guest's Bader charge, e": -1.78, "guest's Bader volume, Å³": 13.6, "quanta of the guest's vibrations, meV": [36, 57, 60], "relaxation volume, Å³": 1.1, "strain energy of the fixed cell, eV": 0.0, "atoms around the guest (x y z from it, Å)": "Al -0.25 0.00 -1.81; Al -0.02 1.77 0.65; Al -0.02 -1.77 0.65; Ti -2.15 0.00 0.56; Al -0.23 0.00 2.90; Al 1.77 2.00 -1.65; Al 1.77 -2.00 -1.65; Al -2.15 1.93 -1.61; Al -2.15 -1.93 -1.61"}}}, "run_times": ["a perfect crystal, relaxed in r²SCAN in VASP, 4 runs (1 to 4 atoms): 50 to 917 s each on 32 vCPUs (AMD EPYC, Intel Xeon).", "a perfect crystal, relaxed in PBEsol in VASP, 3 runs (1 to 4 atoms): 27 to 326 s each on 32 vCPUs (AMD EPYC).", "a perfect crystal, relaxed in RPBE in VASP, 3 runs (1 to 4 atoms): 27 to 406 s each on 32 vCPUs (AMD EPYC).", "a perfect crystal, relaxed in r²SCAN+rVV10 in VASP, 3 runs (1 to 4 atoms): 52 to 873 s each on 32 vCPUs (AMD EPYC).", "a reference gas, relaxed in r²SCAN in VASP, with its vibrations, 3 runs (2 to 3 atoms): 197 to 478 s each on 16 vCPUs (AMD EPYC).", "a reference gas, relaxed in PBEsol in VASP, with its vibrations, 3 runs (2 to 3 atoms): 195 to 297 s each on 16 vCPUs (AMD EPYC, Intel Xeon).", "a reference gas, relaxed in RPBE in VASP, with its vibrations, 3 runs (2 to 3 atoms): 90 to 297 s each on 16 vCPUs (AMD EPYC, Intel Xeon).", "a reference gas, relaxed in r²SCAN+rVV10 in VASP, with its vibrations, 3 runs (2 to 3 atoms): 550 to 1,077 s each on 16 vCPUs (AMD EPYC).", "single points in r²SCAN and r²SCAN+rVV10 in VASP, with Bader charges by critic2, and r²SCAN's levels on the fine mesh, 12 runs (107 to 109 atoms): 1,854 to 4,541 s each on 32 vCPUs (AMD EPYC, Intel Xeon).", "a PBEsol single point in VASP, on the coarse mesh, 12 runs (107 to 109 atoms): 360 to 740 s each on 16 vCPUs (AMD EPYC, Intel Xeon).", "a RPBE single point in VASP, on the coarse mesh, 12 runs (107 to 109 atoms): 467 to 962 s each on 16 vCPUs (AMD EPYC, Intel Xeon).", "a search for forms and paths with the learned potential PET-MAD-S 1.6, which only proposes structures (109 atoms): 1,894 s on 8 vCPUs (AMD EPYC).", "a search for forms and paths with the learned potential PET-OMat-S 1.0, which only proposes structures (109 atoms): 765 s on 8 vCPUs (AMD EPYC).", "the choice of the next runs, with any further paths from the learned potential PET-MAD-S 1.6, 4 runs: 2 s each on 4 vCPUs (AMD EPYC).", "a r²SCAN single point in VASP, to screen a proposed structure, 29 runs (107 to 109 atoms): 339 to 1,035 s each on 16 vCPUs (AMD EPYC, Intel Xeon).", "a r²SCAN relaxation in VASP, with the guest's force constants, 7 runs (108 to 109 atoms): 1,178 to 2,711 s each on 32 vCPUs (AMD EPYC, Intel Xeon).", "a r²SCAN search for a saddle in VASP, with the guest's force constants and a descent to its ends, 4 runs (109 atoms): 2,279 to 5,165 s each on 32 vCPUs (AMD EPYC, Intel Xeon).", "PBEsol single points in VASP, with and without spin, 4 runs (108 to 109 atoms): 800 to 2,135 s each on 16 vCPUs (AMD EPYC, Intel Xeon).", "a search for single sites' forms with the learned potential PET-MAD-S 1.6, which only proposes structures, 2 runs (107 atoms): 213 to 386 s each on 4 vCPUs (AMD EPYC).", "a search for single sites' forms with the learned potential PET-OMat-S 1.0, which only proposes structures, 2 runs (107 atoms): 177 to 222 s each on 4 vCPUs (AMD EPYC).", "a r²SCAN relaxation in VASP, 3 runs (107 atoms): 594 to 617 s each on 32 vCPUs (AMD EPYC, Intel Xeon).", "a search for the guest's forms at a vacancy with the learned potential PET-MAD-S 1.6, which only proposes structures, 4 runs (108 atoms): 135 to 278 s each on 8 vCPUs (AMD EPYC, Intel Xeon).", "a search for the guest's forms at a vacancy with the learned potential PET-OMat-S 1.0, which only proposes structures, 2 runs (108 atoms): 123 to 177 s each on 8 vCPUs (AMD EPYC)."]}